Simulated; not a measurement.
{"series": "Pairs of Te on a site of As with a defect on a site of Ga in In0.5Ga0.5As ordered in (001) planes, at the charge 0", "what_changes": "the partner", "about": "These values are gathered from the members' own records, and the series may have further members that aren't given here. A pair of members is compared in the methods that have both. The methods disagree on it if two put it in opposite orders, each by more than any stated margin, and it's otherwise too close to tell if one is within that margin. Signs are counted likewise. A percentage is null where the mean size is within the margin. Agreement between methods doesn't show that they're right.", "quantities": [{"quantity": "the relaxation volume, in Å³", "methods_and_checks": ["Plane-wave PAW DFT, from supercells' stresses, with each method on its own lattice. Against measurements, and as a share of their mean size, HSE06 missed the volumes of 12 dopants in Si, Ge, GaAs and diamond by 20% on average, the pressure shifts of 16 levels in Si, Ge, GaAs and InP by 19%, and the traceless dipoles of 6 defects in Si and diamond by 26%, with every clear sign right. Most of those levels' shifts are largely the band's own. No other host was checked, and so no oxide or nitride."], "members": [{"member": "Be on a site of Ga", "HSE06": -1.2, "DD-r²SCAN": 0.0, "r²SCAN": -0.1}, {"member": "Zn on a site of Ga", "HSE06": 12.3, "DD-r²SCAN": 12.0, "r²SCAN": 11.9}], "agreement": {"margin": 0.7, "all methods": {"on_each_member's_sign": {"agree": 1, "disagree": 0, "too_close_to_tell": 1}, "on_each_pair's_order": {"agree": 1, "disagree": 0}}, "DD-r²SCAN against HSE06": {"on_each_member's_sign": {"agree": 1, "disagree": 0, "too_close_to_tell": 1}, "on_each_pair's_order": {"agree": 1, "disagree": 0}, "mean_difference": 0.45, "mean_absolute_difference_as_percent_of_the_mean_size": 11.1, "mean_absolute_difference_in_changes_between_members_as_percent_of_their_mean_size": 11.1}, "r²SCAN against HSE06": {"on_each_member's_sign": {"agree": 1, "disagree": 0, "too_close_to_tell": 1}, "on_each_pair's_order": {"agree": 1, "disagree": 0}, "mean_difference": 0.35, "mean_absolute_difference_as_percent_of_the_mean_size": 11.1, "mean_absolute_difference_in_changes_between_members_as_percent_of_their_mean_size": 11.1}}}]}